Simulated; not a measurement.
{"material": "I4/mcm Fe₂B(211) on Fd-3m Si(110)", "family": "metals on semiconductors and insulators", "design": {"substrate": "Si", "film": "Fe2B", "fit": 1}, "method": "One abrupt interface between two stoichiometric slabs in vacuum, at 0 K, with the film strained to the substrate. Indices are on the axes of each space group's standard setting. Each crystal was relaxed beforehand in r²SCAN+rVV10 in VASP. The learned potential PET-MAD ranked its faces and endings, and with D3 chose the arrangement, and but for magnetic metals and some other magnets set the film's thinning and inner displacements and each slab's far face, which DFT holds as they are. r²SCAN+rVV10 in our DFT code (PAW, 480 eV, dipole correction) relaxed up to 6 Å on each side of the interface, and the same atoms of each slab alone, for up to three pairs of endings. The values are those of the pair with the highest work of separation less the cost of its two cuts, which is the potential's less what the bare slabs gain in DFT. Band edges are those of the unstrained bulk crystals in HSE06, plus any spin–orbit shift from r²SCAN in VASP, lined up by the atoms' potentials in each slab's middle, and followed to the interface along any field there.", "check_against_measurements": {"summary": "The barriers were compared with published measurements on 249 pairs, whatever face was measured and with a pair's two barriers related by its measured gap, and were 0.45 eV off for electrons and 0.53 for holes (root mean square), with the largest misses on wide gaps. Their differences between two substrates under one metal beat predicting none, though for electrons only narrowly without the gaps of over 5 eV, but those between two metals on one substrate didn't: they were 0.44 eV off against 0.38, though 70% of those measured at 0.2 eV or more had the right sign. The works were compared with those of 62 pairs, mostly from liquid drops on ceramics or glass and then raised by 28% (the median by which the solid metals' calculated surface energies exceed their liquids' measured surface tensions), and were 0.76 J/m² too high on average, most of all on nitrides, SiC and diamond, and their differences were worse than predicting none (1.04 against 0.54 J/m²). The dipole is unchecked. Where two metals' barriers were calculated to differ by 0.65 eV or more, the measured difference was typically a third of that, so a ranking of metals is the calculation's, and may not hold in real contacts. The 25 electron barriers that were calculated at 0.6 eV or less, with 1.5 eV or more for holes, were 0.5 eV too low on average. About a fifth of the library was added after this comparison: most of its magnets, ordered alloys and semimetals, every crystal of over 24 atoms, and those with Pr, Nd or a noble gas. Eleven electron barriers with those metals, seven of them Cr's, were then 0.77 eV off, or 0.43 without Cr on BN, which was 2.2 eV too low. Three more were stopped unfinished.", "properties": {"electron barrier": {"bar": "missed, with an error in a change of substrate of 0.63 eV, against a bar of 0.40 and 1.31 for predicting no change", "least_change_taken_as_resolved": "0.65 eV"}, "hole barrier": {"bar": "missed, with an error in a change of substrate of 0.80 eV, against a bar of 0.40 and 1.71 for predicting no change", "least_change_taken_as_resolved": "0.8 eV"}}, "failed": {"a barrier's change between two metals on one substrate": "an error of 0.44 eV, against a bar of 0.40 and 0.38 for predicting no change", "work of separation": "an error in a change of 1.04 J/m², against a bar of 0.45 and 0.54 for predicting no change"}}, "known_limit": "Against measurements of liquid metals on crystals with a gap, this method's works of separation did worse than predicting no change. They are those of ideal, clean faces, and can be many times the measured ones, above all on diamond, SiC and nitrides. Our DFT code often warns that a k-mesh, which is shifted off Γ, lacks the crystal's symmetry. For 107 bulk crystals with that warning, the HSE06 gaps were within 0.1 eV of VASP's. Its effect on the slabs is untested.", "warnings": ["Nothing tests how far the two crystals would react in time, or whether this interface could be grown. Other faces, endings or oxygen contents can give very different values."], "caution": "Some of these results are doubtful; see the notes after them.", "substrate": {"formula": "Si", "space_group": "Fd-3m", "lattice_lengths_A": [5.431, 5.431, 5.431], "face": "(110)", "cells_in_the_ending": 1, "outer_planes_before_relaxing": "Si₂, Si₂ at 1.9 Å", "hse06_gap_eV": 1.12, "r2scan_rvv10_gap_without_spin_orbit_coupling_eV": 0.72, "spin_orbit_coupling_included": false, "bare_ionisation_energy_eV": 5.53, "bare_electron_affinity_eV": 4.42}, "film": {"formula": "Fe2B", "space_group": "I4/mcm", "lattice_lengths_A": [5.081, 5.081, 4.226], "face": "(211)", "cells_in_the_ending": 1, "outer_planes_before_relaxing": "FeB, Fe₂ at 0.5 Å, FeB at 0.9 Å, FeB at 2.1 Å", "on_the_relaxed_bare_face": "each element's outermost atom lies at a depth of 0.0 Å for B and 0.1 Å for Fe", "note": "The lattice lengths are the unstrained crystal's, and the bare levels the strained film's.", "bare_work_function_eV": 4.74}, "fit": "3 cells of Fe₂B(211) on 4 of Si(110), with [01-1] along [1-1-2], in 83.4 Å² and 212 atoms; the film is strained by +2.7% and −0.6% in the plane and −1.1% along its normal", "values": {"electron_barrier_eV": 0.49, "hole_barrier_eV": 0.62, "work_of_separation_J_per_m2": 3.21, "shortest_distance_across_A": 2.08, "interface_dipole_eV": -0.16}, "standard_errors": {}, "definitions": {"electron_barrier_eV": "The substrate's conduction edge less the Fermi level.", "hole_barrier_eV": "The Fermi level less the substrate's valence edge.", "work_of_separation_J_per_m2": "The energy to part the interface into two relaxed slabs, with the film still strained.", "shortest_distance_across_A": "The shortest distance between an atom of the substrate and one of the film.", "interface_dipole_eV": "How far joining raises the film's levels against the substrate's, from where a common vacuum level puts them."}, "search": ["the learned potential PET-MAD, with D3's dispersion, relaxed 32 placings, and has a work of separation of 4.25 J/m² for this one", "Si ends, before relaxing and in one cell of its face, in Si₂, Si₂ at 1.9 Å", "Fe₂B ends, before relaxing and in one cell of its face, in FeB, Fe₂ at 0.5 Å, FeB at 0.9 Å, FeB at 2.1 Å", "the far face of Si, away from the interface, is capped with hydrogen, which the count of atoms includes", "the potential has no spin, and was given Cr in place of Fe", "in the search, ferromagnetic Fe₂B kept its bulk's structure throughout"], "other_endings": [], "bonding": "shortest distance across 2.08 Å (B–Si, the film's atom first); contacts within 1.17 times their covalent radii and 0.7 Å of both atoms' shortest: B–Si 9.6 per nm² at 2.08–2.26 Å, Fe–Si 30.0 per nm² at 2.23–2.74 Å", "structure": {"cell_A": [[3.84, 5.431, 0.0], [-11.521, 5.431, 0.0], [0.0, 0.0, 48.0]], "symbols": "Si Si Si Si Si Si Si Si Si Si Si Si Si Si Si Si Si Si Si Si Si Si Si Si H H Si Si Si Si Si Si Si Si Si Si Si Si Si Si Si Si Si Si Si Si Si Si Si Si H H Si Si Si Si Si Si Si Si Si Si Si Si Si Si Si Si Si Si Si Si Si Si Si Si H H Si Si Si Si Si Si Si Si Si Si Si Si Si Si Si Si Si Si Si Si Si Si Si Si H H B Fe Fe Fe Fe B B Fe Fe Fe Fe B B Fe Fe Fe Fe B B Fe Fe Fe Fe B B Fe Fe Fe Fe B B Fe Fe Fe Fe B B Fe Fe Fe Fe B B Fe Fe Fe Fe B B Fe Fe Fe Fe B B Fe Fe Fe Fe B B Fe Fe Fe Fe B B Fe Fe Fe Fe B B Fe Fe Fe Fe B B Fe Fe Fe Fe B B Fe Fe Fe Fe B B Fe Fe Fe Fe B B Fe Fe Fe Fe B B Fe Fe Fe Fe B", "substrate_atoms": 104, "positions_from_the_learned_potential_A": [[-7.67, 6.79, 7.96], [-5.75, 5.45, 7.95], [-5.75, 9.51, 9.85], [-7.67, 8.15, 9.85], [-7.68, 6.79, 11.77], [-5.76, 5.44, 11.77], [-5.76, 9.5, 13.68], [-7.68, 8.15, 13.68], [-7.68, 6.79, 15.6], [-5.76, 5.43, 15.6], [-5.76, 9.5, 17.52], [-7.68, 8.15, 17.52], [-7.68, 6.79, 19.44], [-5.76, 5.43, 19.44], [-5.76, 9.5, 21.36], [-7.68, 8.15, 21.36], [-7.68, 6.79, 23.28], [-5.76, 5.43, 23.28], [-5.81, 9.49, 25.19], [-7.66, 8.06, 25.21], [-7.65, 6.63, 27.1], [-5.53, 5.5, 27.43], [-6.71, 10.39, 29.28], [-7.96, 7.66, 29.11], [-7.67, 7.65, 6.74], [-5.75, 4.58, 6.74], [-3.83, 6.79, 7.96], [-1.91, 5.45, 7.95], [-5.75, 4.08, 9.85], [-3.83, 8.15, 9.85], [-3.84, 6.79, 11.77], [-1.92, 5.44, 11.77], [-5.76, 4.07, 13.68], [-3.84, 8.15, 13.68], [-3.84, 6.79, 15.6], [-1.92, 5.43, 15.6], [-5.76, 4.07, 17.52], [-3.84, 8.15, 17.52], [-3.84, 6.79, 19.44], [-1.92, 5.43, 19.44], [-5.76, 4.07, 21.36], [-3.84, 8.15, 21.36], [-3.84, 6.79, 23.28], [-1.92, 5.43, 23.28], [-5.7, 4.17, 25.33], [-3.82, 8.27, 25.18], [-3.76, 7.15, 27.2], [-1.95, 5.71, 26.92], [-4.34, 4.03, 29.02], [-3.21, 8.53, 29.24], [-3.83, 7.65, 6.74], [-1.91, 4.58, 6.74], [0.01, 1.35, 7.96], [-9.59, 5.45, 7.95], [1.93, 4.08, 9.85], [0.01, 2.72, 9.85], [0.0, 1.36, 11.77], [-9.6, 5.44, 11.77], [1.92, 4.07, 13.68], [-0.0, 2.72, 13.68], [-0.0, 1.36, 15.6], [-9.6, 5.43, 15.6], [1.92, 4.07, 17.52], [-0.0, 2.72, 17.52], [-0.0, 1.36, 19.44], [-9.6, 5.43, 19.44], [1.92, 4.07, 21.36], [0.0, 2.72, 21.36], [0.0, 1.36, 23.28], [-9.6, 5.43, 23.28], [1.9, 3.9, 25.08], [-0.09, 2.7, 25.16], [-0.19, 1.21, 26.95], [-9.72, 5.41, 27.09], [1.54, 3.62, 28.92], [-0.43, 2.24, 29.02], [0.01, 2.22, 6.74], [-9.59, 4.58, 6.74], [0.01, 6.79, 7.96], [1.93, 5.45, 7.95], [-1.91, 4.08, 9.85], [-3.83, 2.72, 9.85], [0.0, 6.79, 11.77], [1.92, 5.44, 11.77], [-1.92, 4.07, 13.68], [-3.84, 2.72, 13.68], [-0.0, 6.79, 15.6], [1.92, 5.43, 15.6], [-1.92, 4.07, 17.52], [-3.84, 2.72, 17.52], [0.0, 6.79, 19.44], [1.92, 5.43, 19.44], [-1.92, 4.07, 21.36], [-3.84, 2.72, 21.36], [0.0, 6.79, 23.28], [1.92, 5.43, 23.28], [-1.95, 4.12, 25.2], [-3.82, 2.75, 25.22], [0.14, 6.67, 27.01], [1.85, 5.11, 27.01], [-2.17, 5.0, 29.05], [0.58, 6.89, 29.31], [-3.83, 2.22, 6.74], [1.93, 4.58, 6.74], [-9.83, 7.01, 41.26], [1.11, 5.19, 41.1], [-0.08, 2.77, 40.77], [-0.08, 0.36, 40.76], [-8.94, 8.8, 40.44], [-1.85, 1.56, 40.27], [2.29, 5.17, 39.28], [-9.82, 6.97, 39.12], [-7.16, 9.98, 38.79], [0.52, 3.95, 38.79], [-0.66, 1.53, 38.46], [-8.93, 8.77, 38.29], [-8.63, 6.95, 37.3], [2.3, 5.13, 37.14], [1.11, 2.71, 36.81], [-10.4, 5.73, 36.81], [-7.75, 8.74, 36.48], [-0.66, 1.5, 36.31], [3.48, 5.1, 35.33], [-8.63, 6.91, 35.16], [1.71, 6.3, 34.83], [1.71, 3.89, 34.83], [0.53, 1.47, 34.5], [-7.74, 8.71, 34.34], [0.24, 3.26, 33.35], [3.49, 5.07, 33.18], [-9.21, 8.08, 32.85], [-1.53, 2.05, 32.85], [1.12, 5.06, 32.52], [0.54, 1.44, 32.36], [-10.69, 5.04, 31.37], [0.25, 3.23, 31.2], [-0.94, 0.81, 30.87], [-8.62, 9.26, 30.87], [-9.8, 6.84, 30.54], [1.13, 5.03, 30.38], [-2.15, 3.39, 41.26], [-2.73, 7.0, 41.1], [-3.92, 4.58, 40.77], [-3.92, 2.17, 40.76], [-1.26, 5.18, 40.44], [-5.69, 3.37, 40.27], [-1.55, 6.98, 39.28], [-2.14, 3.35, 39.12], [0.52, 6.36, 38.79], [-3.32, 5.76, 38.79], [-4.5, 3.34, 38.46], [-1.25, 5.15, 38.29], [-0.95, 3.32, 37.3], [-1.54, 6.94, 37.14], [-2.73, 4.52, 36.81], [-2.72, 2.11, 36.81], [-0.07, 5.12, 36.48], [-4.5, 3.31, 36.31], [-0.36, 6.91, 35.33], [-0.95, 3.29, 35.16], [-2.13, 8.11, 34.83], [-2.13, 5.7, 34.83], [-3.31, 3.28, 34.5], [-0.06, 5.09, 34.34], [-3.6, 5.07, 33.35], [-0.35, 6.88, 33.18], [-1.53, 4.46, 32.85], [-5.37, 3.86, 32.85], [-2.72, 6.87, 32.52], [-3.3, 3.25, 32.36], [-3.01, 1.42, 31.37], [-3.59, 5.04, 31.2], [-4.78, 2.62, 30.87], [-0.94, 5.64, 30.87], [-2.12, 3.22, 30.54], [-2.71, 6.84, 30.38], [-5.99, 5.2, 41.26], [-6.57, 8.81, 41.1], [-7.76, 6.39, 40.77], [-7.76, 3.98, 40.76], [-5.1, 6.99, 40.44], [-9.53, 5.18, 40.27], [-5.39, 8.79, 39.28], [-5.98, 5.16, 39.12], [-3.32, 8.17, 38.79], [-7.16, 7.57, 38.79], [-8.34, 5.15, 38.46], [-5.09, 6.96, 38.29], [-4.79, 5.13, 37.3], [-5.38, 8.75, 37.14], [-6.57, 6.33, 36.81], [-6.56, 3.92, 36.81], [-3.91, 6.93, 36.48], [-8.34, 5.12, 36.31], [-4.2, 8.72, 35.33], [-4.79, 5.1, 35.16], [-5.97, 9.92, 34.83], [-5.97, 7.51, 34.83], [-7.15, 5.09, 34.5], [-3.9, 6.9, 34.34], [-7.44, 6.88, 33.35], [-4.19, 8.69, 33.18], [-5.37, 6.27, 32.85], [-9.21, 5.67, 32.85], [-6.56, 8.68, 32.52], [-7.14, 5.06, 32.36], [-6.85, 3.23, 31.37], [-7.43, 6.85, 31.2], [-8.62, 4.43, 30.87], [-4.78, 7.45, 30.87], [-5.96, 5.03, 30.54], [-6.55, 8.65, 30.38]], "relaxed_positions_A": [[-7.67, 6.79, 7.96], [-5.75, 5.45, 7.95], [-5.75, 9.51, 9.85], [-7.67, 8.15, 9.85], [-7.68, 6.79, 11.77], [-5.76, 5.44, 11.77], [-5.76, 9.5, 13.68], [-7.68, 8.15, 13.68], [-7.68, 6.79, 15.6], [-5.76, 5.43, 15.6], [-5.76, 9.5, 17.52], [-7.68, 8.15, 17.52], [-7.68, 6.79, 19.44], [-5.76, 5.43, 19.44], [-5.76, 9.5, 21.36], [-7.68, 8.15, 21.36], [-7.68, 6.79, 23.28], [-5.76, 5.43, 23.28], [-5.81, 9.5, 25.22], [-7.67, 8.05, 25.23], [-7.67, 6.66, 27.16], [-5.56, 5.52, 27.26], [-6.61, 10.37, 29.36], [-8.0, 7.7, 29.19], [-7.67, 7.65, 6.74], [-5.75, 4.58, 6.74], [-3.83, 6.79, 7.96], [-1.91, 5.45, 7.95], [-5.75, 4.08, 9.85], [-3.83, 8.15, 9.85], [-3.84, 6.79, 11.77], [-1.92, 5.44, 11.77], [-5.76, 4.07, 13.68], [-3.84, 8.15, 13.68], [-3.84, 6.79, 15.6], [-1.92, 5.43, 15.6], [-5.76, 4.07, 17.52], [-3.84, 8.15, 17.52], [-3.84, 6.79, 19.44], [-1.92, 5.43, 19.44], [-5.76, 4.07, 21.36], [-3.84, 8.15, 21.36], [-3.84, 6.79, 23.28], [-1.92, 5.43, 23.28], [-5.71, 4.17, 25.27], [-3.82, 8.26, 25.18], [-3.75, 7.12, 27.2], [-1.94, 5.62, 26.99], [-4.54, 4.19, 28.98], [-3.24, 8.44, 29.27], [-3.83, 7.65, 6.74], [-1.91, 4.58, 6.74], [0.01, 1.35, 7.96], [-9.59, 5.45, 7.95], [1.93, 4.08, 9.85], [0.01, 2.72, 9.85], [0.0, 1.36, 11.77], [-9.6, 5.44, 11.77], [1.92, 4.07, 13.68], [0.0, 2.72, 13.68], [0.0, 1.36, 15.6], [-9.6, 5.43, 15.6], [1.92, 4.07, 17.52], [0.0, 2.72, 17.52], [0.0, 1.36, 19.44], [-9.6, 5.43, 19.44], [1.92, 4.07, 21.36], [0.0, 2.72, 21.36], [0.0, 1.36, 23.28], [-9.6, 5.43, 23.28], [1.91, 3.92, 25.1], [-0.08, 2.71, 25.17], [-0.17, 1.28, 27.02], [-9.73, 5.43, 27.14], [1.54, 3.81, 28.97], [-0.45, 2.46, 29.03], [0.01, 2.22, 6.74], [-9.59, 4.58, 6.74], [0.01, 6.79, 7.96], [1.93, 5.45, 7.95], [-1.91, 4.08, 9.85], [-3.83, 2.72, 9.85], [0.0, 6.79, 11.77], [1.92, 5.44, 11.77], [-1.92, 4.07, 13.68], [-3.84, 2.72, 13.68], [0.0, 6.79, 15.6], [1.92, 5.43, 15.6], [-1.92, 4.07, 17.52], [-3.84, 2.72, 17.52], [0.0, 6.79, 19.44], [1.92, 5.43, 19.44], [-1.92, 4.07, 21.36], [-3.84, 2.72, 21.36], [0.0, 6.79, 23.28], [1.92, 5.43, 23.28], [-1.95, 4.12, 25.19], [-3.83, 2.75, 25.2], [0.11, 6.69, 27.02], [1.87, 5.17, 27.01], [-2.19, 4.74, 29.09], [0.43, 7.02, 29.31], [-3.83, 2.22, 6.74], [1.93, 4.58, 6.74], [-9.82, 6.98, 41.29], [1.12, 5.17, 41.13], [-0.07, 2.75, 40.8], [-0.07, 0.34, 40.8], [-8.93, 8.78, 40.47], [-1.84, 1.54, 40.3], [2.3, 5.14, 39.31], [-9.81, 6.95, 39.15], [-7.15, 9.96, 38.82], [0.53, 3.93, 38.82], [-0.65, 1.51, 38.49], [-8.92, 8.75, 38.32], [-8.63, 6.92, 37.34], [2.31, 5.11, 37.17], [1.12, 2.69, 36.84], [-10.4, 5.71, 36.84], [-7.74, 8.72, 36.51], [-0.65, 1.47, 36.35], [3.49, 5.08, 35.36], [-8.61, 6.9, 35.18], [1.71, 6.28, 34.86], [1.73, 3.87, 34.83], [0.54, 1.47, 34.53], [-7.72, 8.69, 34.36], [0.27, 3.25, 33.34], [3.51, 5.07, 33.21], [-9.17, 8.1, 32.82], [-1.5, 2.04, 32.88], [1.17, 5.08, 32.57], [0.58, 1.47, 32.39], [-10.65, 5.13, 31.51], [0.31, 3.32, 31.19], [-0.81, 0.87, 30.81], [-8.54, 9.36, 30.81], [-9.78, 6.85, 30.59], [1.17, 5.22, 30.47], [-2.14, 3.36, 41.29], [-2.72, 6.98, 41.13], [-3.91, 4.56, 40.8], [-3.91, 2.15, 40.8], [-1.25, 5.16, 40.47], [-5.68, 3.35, 40.3], [-1.54, 6.95, 39.31], [-2.13, 3.33, 39.15], [0.53, 6.34, 38.82], [-3.31, 5.74, 38.82], [-4.5, 3.32, 38.49], [-1.24, 5.13, 38.32], [-0.94, 3.3, 37.34], [-1.53, 6.92, 37.17], [-2.72, 4.5, 36.84], [-2.72, 2.09, 36.84], [-0.06, 5.1, 36.51], [-4.49, 3.28, 36.35], [-0.35, 6.89, 35.36], [-0.93, 3.28, 35.18], [-2.13, 8.09, 34.86], [-2.12, 5.67, 34.83], [-3.31, 3.26, 34.5], [-0.06, 5.07, 34.35], [-3.59, 5.04, 33.3], [-0.37, 6.86, 33.19], [-1.52, 4.45, 32.8], [-5.35, 3.83, 32.87], [-2.72, 6.84, 32.58], [-3.3, 3.21, 32.29], [-3.0, 1.42, 31.44], [-3.62, 5.04, 31.1], [-4.88, 2.66, 30.78], [-0.92, 5.65, 30.81], [-2.1, 3.05, 30.54], [-2.71, 6.83, 30.5], [-5.98, 5.17, 41.29], [-6.56, 8.79, 41.13], [-7.75, 6.37, 40.8], [-7.75, 3.96, 40.8], [-5.09, 6.97, 40.47], [-9.52, 5.16, 40.3], [-5.38, 8.76, 39.31], [-5.97, 5.14, 39.15], [-3.31, 8.15, 38.82], [-7.15, 7.55, 38.82], [-8.34, 5.13, 38.49], [-5.08, 6.94, 38.32], [-4.78, 5.11, 37.34], [-5.37, 8.73, 37.17], [-6.56, 6.31, 36.84], [-6.56, 3.9, 36.84], [-3.9, 6.91, 36.51], [-8.33, 5.1, 36.35], [-4.19, 8.7, 35.36], [-4.77, 5.08, 35.18], [-5.96, 9.91, 34.86], [-5.95, 7.49, 34.85], [-7.14, 5.07, 34.53], [-3.9, 6.88, 34.36], [-7.42, 6.88, 33.37], [-4.21, 8.66, 33.22], [-5.37, 6.25, 32.83], [-9.17, 5.66, 32.89], [-6.53, 8.69, 32.55], [-7.15, 5.03, 32.37], [-6.89, 3.19, 31.49], [-7.4, 6.82, 31.24], [-8.58, 4.39, 30.8], [-4.78, 7.32, 30.81], [-6.12, 4.92, 30.54], [-6.51, 8.59, 30.43]], "largest_force_eV_per_A": 0.056}, "notes_on_the_results": {"warnings": ["Alone, the slab of Si has states deep in its gap, as a face that isn't fully reconstructed does. Its bare levels, the dipole and the work may therefore be far from a real surface's, and so may the line-up where the crystals hardly bond.", "The joined cell has rearranged, moving an atom of Si in Si by 1.3 Å, and another search could end elsewhere."]}, "run_times": ["structure search with the learned potential PET-MAD and D3 (212 atoms): 485 s on 16 vCPUs (AMD EPYC).", "r²SCAN+rVV10 potentials and edges of a bulk crystal in our DFT code (2 atoms): 5 s on 16 vCPUs (Intel Xeon).", "HSE06 band edges of a bulk crystal in our DFT code (2 atoms): 6 s on 16 vCPUs (Intel Xeon).", "r²SCAN+rVV10 relaxation of a slab in our DFT code, 4 runs (104 to 212 atoms): 86 to 3,622 s each on 16 vCPUs (AMD EPYC, Intel Xeon).", "r²SCAN+rVV10 single point of a slab in our DFT code (212 atoms): 1,167 s on 60 vCPUs (Intel Xeon).", "r²SCAN+rVV10 single point of a slab in our DFT code, 2 runs (104 to 108 atoms): 97 to 335 s each on 16 vCPUs (AMD EPYC)."]}